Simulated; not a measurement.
{"film": "amorphous Ga–Zn oxide (Ga:Zn = 2:1)", "defect": "one added F", "series": "Added F atoms in amorphous Ga–Zn oxide (Ga:Zn = 2:1), from site to site", "method": "Plane-wave PAW DFT in our DFT code, at the one k-point (¼, ¼, ¼) and at the film's own fixed lattice. r²SCAN found the structures, with the middle of a smooth cutoff at 330 eV in the searches and then at 540 eV. HSE06, DD-PBE0 and HISS are single points at those structures, at 510 eV. DD-PBE0 has 1/ε∞ = 0.313 of exact exchange, by the film's calculated ε∞, and HISS is a double range-separated hybrid. An even number of electrons was relaxed without spin, and then tested for a lower magnetic state in r²SCAN, but not in the hybrids. \"HSE06, relaxed\" is no single point, but has each structure converged again in HSE06. At each charge DFT relaxed starting structures about the site. Where a first round of those gave a form of the wanted sort, with an even number of electrons, a learned potential proposed more. The lowest form of that sort was taken, which needn't be the lowest in the cell. Where hops were searched, it then settled, step by step, into any lower minimum that it reaches with its charge kept, either over less than 0.2 eV or, if that minimum is no hop away, by a way no higher than its lowest hop. The film wasn't annealed about it. Only the ion F⁻ was searched, between the film's atoms or in the place of an O that it pushes out. The first starts lay within about 3.5 Å of the chosen O, and were followed wherever they relaxed to. A hop moves the defect by over 1.5 Å, or changes which anions are bonded to each other. It keeps its charge all the way, and in r²SCAN has a barrier back of at least 0.15 eV. Ways on which the charge leaves for a band weren't aimed at, and don't count. A move of under 2.5 Å counts only if the ion both loses a metal and gains one. Changing places with an O was hardly searched. A hop may only cross the void that it's in, and leaving that can take several times as much, so the lowest doesn't show how mobile it is. A hop's barrier is r²SCAN's highest saddle over the start, with no zero-point energy or correction for images. Where it has several, those within 0.1 eV of that one were tested too, and some lower ones, as where its prefactor is large. Its rate adds the waiting time over any of them that lengthens the wait by a quarter or more in some method. An untested one may still be the slowest. A rate is along that one way, and counts no time in any minimum but the start. A hop's end may fall further. A single hop may be undone, so these aren't the activation energies of diffusion. Climbing-image nudged elastic bands (NEBs) ran towards the likeliest neighbouring minima. A saddle was sought at each hump, and any that converged was relaxed down both sides, until saddles, or NEBs with no hump, joined the two ends, or a few rounds had run. The lowest hops found are given, with each sort of end in turn. Rates are from harmonic transition-state theory with quantum modes and no thermal expansion, times Skodje and Truhlar's tunnelling factor for a parabolic barrier. A prefactor is one saddle's rate divided by exp(−barrier/kT), so it includes the zero-point energy, which the barrier leaves out. Every method's rate has r²SCAN's prefactor, in which any other mode within 15 cm⁻¹ of zero counts as 15. The modes are the whole cell's, at the lower cutoff. Structures and charges are r²SCAN's. A way that was still unjoined after a few rounds of NEBs was dropped, unless those put it under every joined hop, in which case more were run. In, Ga and Zn count as bonded to O, F or N within 2.65, 2.35 and 2.5 Å, and to Cl within 0.35 more. Two anions are bonded within 2.1 Å, or 2.3 with Cl. A metal's count of O leaves out an added O₂. Its bond to O is broken or made if it passes that length by 0.15 Å on both sides.", "film's_making": "The film is modelled by 8 cubic, periodic and stoichiometric cells of 168 atoms, with no surface and no hydrogen of their own. A learned potential cooled each from a melt, at 10 K/ps from 1,900 to 700 K, at no pressure. r²SCAN relaxed the cells to zero pressure, though a cube keeps a shear stress of about 1 GPa, and aged them: it put a vacancy (neutral, and +2) or a proton at each O, or a hydride beside each metal atom, relaxed, undid that and relaxed again, and kept any form that was over 0.04 eV lower with no O–O or metal–metal bond. A wider search can still find lower ones. A sputtered or ALD film isn't made so, and its structure may differ.", "known_errors": "At 14 sites of seven such defects in two compositions, r²SCAN's search was repeated with about twice the starts and paths. Two, of F and Cl in an O's place, found lower starts and hadn't ended. Of the others' 14 lowest barriers, eight stayed within 0.05 eV, and six fell, by 3 to 23%, so a lower hop is often missed. Converged again in cells four times as large, in r²SCAN at the lower cutoff, 13 barriers moved by 0.06 eV (root mean square; 4% of their mean), and one of them by about 20%. Another, which moves 26 atoms, didn't converge there. At the same structures, 94 r²SCAN barriers, none of them O₂'s, differed in VASP by 0.05 eV (root mean square; 4% of their mean), and the oxide ion's by 9%. Against the RPA at the same structures, 131 barriers of F, Cl, N₂ and the oxide ion differed by 8% in r²SCAN, 4% in HSE06, 5% in DD-PBE0 and 14% in HISS (root mean squares, over their mean of 1.3 eV). These defects' prefactors weren't tested, and nor was the harmonic approximation.", "lab_check": "We know of no measured barrier or rate that is surely this defect's, so these values are unchecked.", "cell": {"atoms": "Ga48 Zn24 O96", "side_Å": 12.79, "film's_density_g/cm³": 5.08}, "site": "cell 5, site 118, an O that was chosen at random, apart from its cell's others", "charges": [{"charge": "−1", "start": {"it_is": "a fluoride ion", "its_anions": [{"atom": "F", "its_metals_(and_how_many_O_each_has)": "Zn at 1.87 Å (3 O), Zn at 2.02 Å (3 O)", "Bader_charge_e": -0.78}]}, "search": "84 relaxations at neighbouring places, 47 NEBs and 40 saddles, some of which may be the same", "hops": [{"hop": "F moves to another place", "its_move_Å": 1.7, "its_metals": {"kept": "Zn", "lost": "Zn", "gained": "Ga"}, "saddles_on_the_way": 5, "at_the_highest": "a rearrangement on the way", "film's_change": {"furthest_move": "Zn by 2.04 Å", "move_over_0.5_Å": "4 Zn, 1 F, 8 O and 1 Ga", "bonds_broken": "2 Ga–O and 6 Zn–O", "bonds_made": "1 Ga–O and 5 Zn–O"}, "saddle": {"its_unstable_mode_moves_most": "O", "its_anions": [{"atom": "F", "its_metals_(and_how_many_O_each_has)": "Zn at 1.97 Å (4 O), Zn at 2.01 Å (3 O)", "Bader_charge_e": -0.79}], "moving_O's_metals": "Ga at 1.79 Å (4 O), Ga at 1.85 Å (5 O)", "atoms_within_3.5_Å_of_the_moving_O_xyz": "O 0.00 0.00 0.00; Ga -1.54 0.89 0.21; Ga 0.74 -1.65 -0.41; O 1.20 -0.93 -2.22; O -0.76 -2.59 0.45; Ga 1.53 0.83 -2.17; O 2.42 -1.45 0.39; Ga -1.88 -1.60 1.46; O -1.18 2.08 1.59; O -2.35 1.46 -1.32; O -2.91 -0.19 0.96; O 0.26 2.10 -2.36; O 2.59 1.63 -0.87; Zn 1.43 3.19 0.12", "imaginary_wavenumber_cm⁻¹": 69}, "end": {"it_is": "a fluoride ion", "its_anions": [{"atom": "F", "its_metals_(and_how_many_O_each_has)": "Zn at 1.89 Å (3 O), Ga at 2.10 Å (4 O)", "Bader_charge_e": -0.78}]}, "end_over_the_start_eV": {"r²SCAN": 0.49, "HSE06": 0.59, "DD-PBE0": 0.68, "HISS": 0.8, "HSE06, relaxed": 0.59}, "barrier_eV": {"r²SCAN": 0.71, "HSE06": 0.79, "DD-PBE0": 0.91, "HISS": 1.01, "HSE06, relaxed": 0.79}, "barrier's_range_across_methods": {"eV": 0.3, "percent_of_their_mean": 36}, "zero-point_change_eV": -0.1, "other_saddles_that_slow_it": [{"over_r²SCAN's_highest_eV": {"r²SCAN": -0.06, "HSE06": -0.06, "DD-PBE0": -0.04, "HISS": 0.0}, "imaginary_wavenumber_cm⁻¹": 96, "zero-point_change_eV": -0.11, "prefactor_THz": {"100 °C": 180.0, "250 °C": 110.0, "400 °C": 89.0}}, {"over_r²SCAN's_highest_eV": {"r²SCAN": -0.08, "HSE06": -0.09, "DD-PBE0": -0.1, "HISS": -0.09}, "imaginary_wavenumber_cm⁻¹": 58, "zero-point_change_eV": -0.09, "prefactor_THz": {"100 °C": 52.0, "250 °C": 35.0, "400 °C": 30.0}}], "rates": {"100 °C": {"prefactor_THz": 110.0, "log10_of_the_rate_per_second": {"r²SCAN": 4.4, "HSE06": 3.3, "DD-PBE0": 1.7, "HISS": 0.1, "HSE06, relaxed": 3.2}, "range_in_decades": 4.2}, "250 °C": {"prefactor_THz": 71.0, "log10_of_the_rate_per_second": {"r²SCAN": 6.9, "HSE06": 6.1, "DD-PBE0": 4.9, "HISS": 3.8, "HSE06, relaxed": 6.0}, "range_in_decades": 3.0}, "400 °C": {"prefactor_THz": 60.0, "log10_of_the_rate_per_second": {"r²SCAN": 8.2, "HSE06": 7.6, "DD-PBE0": 6.8, "HISS": 5.9, "HSE06, relaxed": 7.6}, "range_in_decades": 2.4}}, "notes": ["Its rates count the other saddles given too, while the barrier and the prefactor beside them are those of r²SCAN's highest alone. A height over it is from single points at both saddles, as the search left them, with spin tested only at a narrow gap. Relaxed HSE06 takes HSE06's.", "Much of the cell rearranges on the way, so its barrier and prefactor may depend strongly on the cell's size."]}, {"hop": "F moves to another place", "its_move_Å": 2.53, "its_metals": {"kept": "Zn", "lost": "Zn", "gained": "GaZn"}, "saddles_on_the_way": 4, "at_the_highest": "a rearrangement on the way", "film's_change": {"furthest_move": "F by 2.53 Å", "move_over_0.5_Å": "1 F, 5 Zn and 10 O", "bonds_broken": "2 Ga–O and 6 Zn–O", "bonds_made": "1 Ga–O and 6 Zn–O"}, "saddle": {"its_unstable_mode_moves_most": "O", "its_anions": [{"atom": "F", "its_metals_(and_how_many_O_each_has)": "Zn at 2.00 Å (4 O), Zn at 2.08 Å (4 O)", "Bader_charge_e": -0.79}], "moving_O's_metals": "Ga at 1.78 Å (4 O), Ga at 1.82 Å (4 O), Zn at 2.42 Å (4 O)", "atoms_within_3.5_Å_of_the_moving_O_xyz": "O 0.00 0.00 0.00; Ga 1.04 -1.39 0.36; Ga -1.25 0.61 -1.17; Zn -1.94 -0.55 1.35; O -2.27 1.17 0.33; F -1.44 -2.21 0.19; O 0.71 -1.67 2.19; O 2.77 -0.59 0.52; O 1.06 1.34 2.48; O 2.00 0.44 -2.22; O -0.70 1.29 -2.77; O 0.08 -1.92 -2.49; O -2.54 -0.61 -1.79; Ga 3.09 0.67 -0.78; Zn -1.72 -2.37 -1.78; O 1.60 -3.05 -0.31", "imaginary_wavenumber_cm⁻¹": 79}, "end": {"it_is": "a fluoride ion", "its_anions": [{"atom": "F", "its_metals_(and_how_many_O_each_has)": "Ga at 2.09 Å (4 O), Zn at 2.11 Å (3 O), Zn at 2.25 Å (4 O)", "Bader_charge_e": -0.8}]}, "end_over_the_start_eV": {"r²SCAN": 0.88, "HSE06": 1.04, "DD-PBE0": 1.18, "HISS": 1.36, "HSE06, relaxed": 1.04}, "barrier_eV": {"r²SCAN": 1.08, "HSE06": 1.18, "DD-PBE0": 1.27, "HISS": 1.37, "HSE06, relaxed": 1.18}, "barrier's_range_across_methods": {"eV": 0.3, "percent_of_their_mean": 24}, "zero-point_change_eV": -0.08, "rates": {"100 °C": {"prefactor_THz": 36.0, "log10_of_the_rate_per_second": {"r²SCAN": -1.0, "HSE06": -2.4, "DD-PBE0": -3.6, "HISS": -5.0, "HSE06, relaxed": -2.4}, "range_in_decades": 4.0}, "250 °C": {"prefactor_THz": 25.0, "log10_of_the_rate_per_second": {"r²SCAN": 3.0, "HSE06": 2.1, "DD-PBE0": 1.1, "HISS": 0.2, "HSE06, relaxed": 2.0}, "range_in_decades": 2.8}, "400 °C": {"prefactor_THz": 22.0, "log10_of_the_rate_per_second": {"r²SCAN": 5.3, "HSE06": 4.5, "DD-PBE0": 3.8, "HISS": 3.1, "HSE06, relaxed": 4.5}, "range_in_decades": 2.2}}, "notes": ["In HISS there is little or no barrier back, so the end wouldn't last.", "Much of the cell rearranges on the way, so its barrier and prefactor may depend strongly on the cell's size."]}], "barriers_of_the_other_hops_that_were_found,_in_r²SCAN_at_the_lower_cutoff_eV": [1.41, 1.49, 1.76, 2.17], "notes": ["While its hops were searched, it settled 0.52 eV under the first search's lowest form, in r²SCAN, and they start from there."]}], "note_on_the_runs": "A run of rough relaxations has up to four, with the time of all and the steps of the longest.", "run_times": ["rough r²SCAN relaxations of a search, in our DFT code, 24 runs (169 atoms): 153 to 1,093 s each on 4 vCPUs (AMD EPYC, AMD EPYC 9755, Intel Xeon).", "rough r²SCAN bands, with their saddles and descents, in our DFT code, 47 runs (169 atoms): 288 to 4,233 s each on 4 vCPUs (AMD EPYC, AMD EPYC 9755, Intel Xeon).", "r²SCAN saddle search and single point, in our DFT code, 2 runs (169 atoms): 277 to 283 s each on 8 vCPUs (AMD EPYC 9755).", "single points in HSE06, DD-PBE0, HISS, with the search for lower states, in our DFT code, 4 runs (169 atoms): 38 to 48 s each on one H100.", "HSE06 saddle search and single point, in our DFT code, 2 runs (169 atoms): 25 to 28 s each on one H100.", "r²SCAN relaxation and single point, in our DFT code, 2 runs (169 atoms): 159 to 307 s each on 8 vCPUs (AMD EPYC, AMD EPYC 9755).", "HSE06 relaxation and single point, in our DFT code, 2 runs (169 atoms): 21 to 22 s each on one H100.", "the whole cell's rough r²SCAN force constants, by finite differences, in our DFT code, 6 runs (169 atoms): 195 to 235 s each on one H100.", "single points in r²SCAN, HSE06, DD-PBE0, HISS, with the search for lower states, in our DFT code, 4 runs (169 atoms): 40 to 53 s each on one H100."]}